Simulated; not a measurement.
{"formula": "CsZnP3O9", "space_group": "R3", "property": "Bader charges", "method": {"name": "r²SCAN, with Bader's analysis of the density", "program": "our DFT code", "known_error": "In our tests on over 100 crystals, our DFT code's and VASP's mean charges of an element differed by 0.01 e in the median, and by about 0.3 e at most, in perchlorates, where our DFT code's match a calculation with all the electrons."}, "notes": ["Sites are numbered by element in the order of the structure's list, and are given only where an element's atoms differ by 0.05 e or more.", "A Bader charge is not an oxidation state: in a salt it's usually smaller, and in an alloy it also counts how the atoms share the space.", "Our own script averages the atoms' charges, and gives any maximum of the density on a bond between two like atoms of a non-metal or metalloid to those atoms.", "The remaining notes are on the crystal's structure and ground state.", "The gap in r²SCAN is typically 20 to 30% too narrow, by our tests."], "structure": {"cell": {"a": 10.334, "c": 7.422}, "sites": [["Cs", "3a", 0, 0, 0], ["Zn", "3a", 0, 0, 0.4988], ["P", "9b", 0.0948, 0.3364, 0.3418], ["O", "9b", 0.0019, 0.3156, 0.8561], ["O", "9b", 0.0883, 0.1897, 0.3381], ["O", "9b", 0.1906, 0.0986, 0.6587]], "relaxed_in": "r²SCAN", "starting_structure": "a guess, made by putting other elements into another crystal's structure, and relaxing or resizing it with learned potentials"}, "values": {"mean_charges_e": {"Cs": 0.93, "Zn": 1.5, "P": 3.86, "O": -1.56}, "charges_of_unlike_sites_e": {"O1": -1.61, "O2": -1.53, "O3": -1.53}, "mean_basin_volumes_Å3": {"Cs": 34.7, "Zn": 8.5, "P": 3.0, "O": 16.6}}, "ground_state": {"method": "r²SCAN", "program": "our DFT code", "energy_above_hull_meV_per_atom": 0, "magnetic_order": "none"}, "notes_on_the_results": {"notes": ["The basins leave out 12% of the cell, where the density is under 0.001 electrons per bohr³."]}, "run_times": {"this_property": ["Our DFT code, r²SCAN single point with Bader charges (14 atoms, 176 k-points): 45 s on 4 vCPUs (Intel Xeon)."]}}